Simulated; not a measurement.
{"property": "nucleation of a metal on a surface: a small cluster, flat against heaped", "metal": "Cu", "atoms": 5, "substrate": "bare WC(0001), ending in W", "series": ["Cu clusters on bare WC(0001), ending in W, by the number of atoms", "Clusters of 5 atoms on bare WC(0001), ending in W, by the metal", "Clusters of 5 Cu atoms, by the substrate"], "slab": "The slab was cut from the bulk crystal, with 7 atomic layers, and W outermost on both sides. The lowest 3 are held at the bulk's places. Its cell has 84 atoms.", "method": "Plane-wave PAW DFT, with a dipole correction, a 3×3 k-mesh and 0.15 eV of Gaussian smearing, from which the energies are extrapolated to none. r²SCAN+rVV10 (cutoff 450 eV) chose the structures. RPBE (420 eV) and PBEsol (420 eV) relaxed those again wherever they give a value, with no wider search. All are on r²SCAN+rVV10's lattice. In the DFT code each final energy had a search for lower electronic states with collinear spins, which doesn't try every magnetic order. There is no spin–orbit, zero-point or thermal term, and no vibrations were calculated. The free atom is in each method's lowest state, which needn't be the real atom's.", "search": "The learned potentials PET-MAD-S v1.6.0 and PET-OMat-S v1.0.0 (with D3) and a third one relaxed 470 random, grown and altered starts, and any that split or came within 4.3 Å of its periodic image was dropped. r²SCAN+rVV10 at 450 eV on a 2×2 k-mesh shifted off Γ began to relax 20 of their low structures, and went on with 5, of which 3 had the full settings. A potential also chose some of the relaxations' steps, but every structure here ends on DFT's own forces (at most 0.06 eV/Å, or 0.08 in the other relaxed methods).", "definitions": "A cluster is heaped if an atom sits on top of others, or stands over 1.2 Å above one and clearly further from the slab, so an upright one counts. Any other is called flat, and can be tilted, puckered or even three-dimensional. Either may be a saddle. One under which a bond of the slab has parted counts apart, as reacted. Reactions, alloying and defects weren't searched for. But for their difference, the energies are of the lower of flat and heaped, and a positive binding is a gain.", "known_errors": "This method missed our own marks against measurements. In r²SCAN+rVV10, dimers' binding on metals had a median error of 47% (0.09 eV; always guessing the measured median gives 34%), too strong in 6 of 14, with the right sign in 10 of 11 changes over 0.1 eV. Lone atoms' binding, nearly all on metals, had a median error of 26% (0.53 eV; always guessing the measured median gives 15%), too strong in 21 of 26, with the right sign in 48 of 62 changes over 0.1 eV. Whether the flat cluster of six is the lower gave the observed wetting in 50 of 59 pairs, and wrongly said 'wets' in 9 and 'does not wet' in 0, while guessing that metals alone are wetted gets 50. No nitride, silica or passivated face was among these. A search of twice the effort from another seed, on 25 random pairs of this sort, ended over 0.1 eV lower for 8 of 129 structures and as much higher for 1 (by at most 1.2 eV, or 11% of that one's binding against free atoms). It found 6 forms that the first hadn't, and missed 3. With a denser mesh (and a metal one layer thicker) or a wider sheet, the binding per atom of 12 clusters of four against free atoms moved by at most 0.09 eV (2%). Heaped less flat moved by at most 0.11 eV (10% of its mean size), but for one case whose new search missed the lowest heap, by 2.0 eV.", "energies_eV": {"heaped less flat, for the whole cluster (positive if flat is lower)": {"r²SCAN+rVV10": 1.01, "RPBE": 0.75, "PBEsol": 1.01}, "binding per atom, against lone adatoms": {"r²SCAN+rVV10": 0.2, "RPBE": 0.17, "PBEsol": 0.26}, "binding of the last atom, against a lone adatom": {"r²SCAN+rVV10": 0.36, "RPBE": 0.31, "PBEsol": 0.42}, "energy per atom over the bulk metal": {"r²SCAN+rVV10": 0.11, "RPBE": -0.04, "PBEsol": 0.07}, "binding per atom, against free atoms": {"r²SCAN+rVV10": 4.03, "RPBE": 3.08, "PBEsol": 4.01}, "binding against two clusters, of 3 and 2 atoms": {"r²SCAN+rVV10": 0.62, "RPBE": 0.51, "PBEsol": 0.68}}, "agreement_on_the_sign": {"heaped less flat, for the whole cluster (positive if flat is lower)": "all 3 methods agree", "binding per atom, against lone adatoms": "all 3 methods agree"}, "structures_in_r²SCAN+rVV10": {"surface_cell_ang": [[10.07, 0.0], [-5.04, 8.72]], "flat": {"shape": "planar", "raised_atoms": 0, "distances_between_neighbours_ang": [2.48, 2.48, 2.54, 2.54, 2.62, 2.62, 2.65], "each_atom's_nearest_in_the_slab_ang": ["W 2.41, W 2.75", "W 2.48, W 2.65, W 2.75", "W 2.48, W 2.65, W 2.75", "W 2.58, W 2.58, W 2.83", "W 2.41, W 2.75"], "heights_over_the_clean_slab's_highest_atom_but_H_ang": [2.03, 1.99, 1.99, 2.06, 2.03], "largest_move_of_a_slab_atom_but_H_ang": 0.08, "bader_charge_e": -1.18, "atoms'_Hirshfeld_moments_muB": [0.0, 0.0, 0.0, 0.0, 0.0], "moment_of_the_cell_muB": 0.0, "work_function_eV": 4.31, "binding_within_the_cluster_lifted_off_and_frozen_eV": 8.43, "binding_of_that_frozen_cluster_to_the_slab_eV": 11.71, "distance_to_its_periodic_image_ang": 5.6, "atoms_from_its_middle_ang": ["Cu 2.71 0.53 0.01", "Cu -1.80 0.46 -0.03", "Cu 0.50 1.79 -0.03", "Cu 0.40 -0.69 0.04", "Cu -1.81 -2.09 0.01"], "nearest_slab_atoms_ang": ["W 1.37 0.55 -2.00", "W -1.17 -0.91 -2.00", "W -1.21 2.09 -2.03", "W 1.34 3.50 -2.01", "W -3.70 0.58 -2.01", "W -1.17 -3.82 -2.03", "W 3.89 -0.90 -2.03", "W 3.88 2.03 -2.01", "W -3.70 -2.35 -2.01", "W 1.37 -2.37 -2.02", "C -2.02 0.58 -3.37", "C 0.50 2.04 -3.37"]}, "heaped": {"shape": "three-dimensional", "raised_atoms": 1, "distances_between_neighbours_ang": [2.35, 2.35, 2.41, 2.53, 2.58, 2.58, 2.61, 2.61], "each_atom's_nearest_in_the_slab_ang": ["W 4.17", "W 2.53, W 2.61, W 2.73", "W 2.43, W 2.77, W 2.77", "W 2.58, W 2.58, W 2.74", "W 2.53, W 2.61, W 2.73"], "heights_over_the_clean_slab's_highest_atom_but_H_ang": [3.84, 1.99, 2.05, 2.02, 1.99], "largest_move_of_a_slab_atom_but_H_ang": 0.06, "bader_charge_e": -0.97, "atoms'_Hirshfeld_moments_muB": [0.0, 0.0, 0.0, 0.0, 0.0], "moment_of_the_cell_muB": 0.0, "work_function_eV": 4.2, "binding_within_the_cluster_lifted_off_and_frozen_eV": 8.45, "binding_of_that_frozen_cluster_to_the_slab_eV": 10.68, "distance_to_its_periodic_image_ang": 5.5, "atoms_from_its_middle_ang": ["Cu 0.28 -0.48 1.46", "Cu -1.17 -0.50 -0.39", "Cu -1.20 2.07 -0.33", "Cu 1.07 -1.85 -0.35", "Cu 1.02 0.76 -0.39"], "nearest_slab_atoms_ang": ["W -0.54 0.93 -2.37", "W 2.06 -0.57 -2.37", "W -0.53 -2.07 -2.37", "W 2.01 2.36 -2.36", "W -3.05 -0.56 -2.36", "W 2.00 -3.47 -2.36", "W -0.52 3.83 -2.37", "W -3.05 2.36 -2.37", "C 1.18 0.89 -3.72", "C -1.36 -0.57 -3.72", "C 1.17 -2.02 -3.73"]}}, "lone_adatom": {"binding_against_the_free_atom_eV": {"r²SCAN+rVV10": 3.82, "RPBE": 2.91, "PBEsol": 3.75}, "in_r²SCAN+rVV10": {"each_atom's_nearest_in_the_slab_ang": ["W 2.55, W 2.55, W 2.56"], "heights_over_the_clean_slab's_highest_atom_but_H_ang": [1.9], "largest_move_of_a_slab_atom_but_H_ang": 0.05, "bader_charge_e": -0.23, "atoms'_Hirshfeld_moments_muB": [0.0], "moment_of_the_cell_muB": 0.0, "work_function_eV": 4.55}}, "free_atom's_unpaired_electrons": {"r²SCAN+rVV10": 1.0, "RPBE": 1.0, "PBEsol": 1.0}, "bulk_metal_cohesive_energy_eV": {"r²SCAN+rVV10": 4.14, "RPBE": 3.04, "PBEsol": 4.08}, "clean_slab_in_r²SCAN+rVV10": {"work_function_eV": 5.18}, "other_runs": "Those of the lone adatom, the clean slab and the other references are in this pair's record of two atoms, and each smaller cluster's in its own.", "run_times": ["relaxations with a learned potential, and not DFT, 5 runs (89 atoms): 1 to 16 s each on one shared H100.", "search for a cluster's structures on the learned potential PET-MAD-S v1.6.0 (89 atoms): 609 s on 8 vCPUs (AMD EPYC).", "search for a cluster's structures on the learned potential PET-OMat-S v1.0.0 (89 atoms): 176 s on 8 vCPUs (Intel Xeon).", "r²SCAN+rVV10 points of a first look at a cluster, in the DFT code, 8 runs (89 atoms): 40 to 84 s each on 8 vCPUs (AMD EPYC, Intel Xeon).", "r²SCAN+rVV10 points of a first look at a cluster (first steps chosen on PET-MAD-S v1.6.0, corrected to them), in the DFT code, 7 runs (89 atoms): 54 to 134 s each on 8 vCPUs (AMD EPYC, Intel Xeon).", "r²SCAN+rVV10 points of a first look at a cluster (first steps chosen on PET-OMat-S v1.0.0, corrected to them), in the DFT code, 5 runs (89 atoms): 58 to 78 s each on 8 vCPUs (AMD EPYC, Intel Xeon).", "r²SCAN+rVV10 points that relax a cluster (first steps chosen on PET-MAD-S v1.6.0, corrected to them), in the DFT code (89 atoms): 82 s on 8 vCPUs (AMD EPYC).", "r²SCAN+rVV10 points that relax a cluster, with the search for lower states (first steps chosen on PET-MAD-S v1.6.0, corrected to them), in the DFT code, 3 runs (89 atoms): 452 to 803 s each on 16 vCPUs (AMD EPYC, Intel Xeon).", "RPBE points that relax a cluster, with the search for lower states (first steps chosen on PET-MAD-S v1.6.0, corrected to them), in the DFT code, 2 runs (89 atoms): 189 to 384 s each on 16 vCPUs (AMD EPYC, Intel Xeon).", "PBEsol points that relax a cluster, with the search for lower states (first steps chosen on PET-MAD-S v1.6.0, corrected to them), in the DFT code, 2 runs (89 atoms): 304 to 406 s each on 16 vCPUs (AMD EPYC, Intel Xeon).", "r²SCAN+rVV10 single points of a cluster lifted off its slab, with the search for lower states, in the DFT code, 2 runs (5 atoms): 104 to 145 s each on 8 vCPUs (Intel Xeon)."]}